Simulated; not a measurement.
{"series": "Adsorption of compounds of Al on amorphous Al₂O₃ with 7.2 F per nm²", "what_changes": "the ligands", "about": "These values are gathered from the members' own records, and the series may have further members that aren't given here. A pair of members is compared in the methods that have both. The methods disagree on it if two put it in opposite orders, each by more than any stated margin, and it's otherwise too close to tell if one is within that margin. Signs are counted likewise. A percentage is null where the mean size is within the margin. Agreement between methods doesn't show that they're right.", "quantities": [{"quantity": "adsorption energy, in eV", "methods_and_checks": ["Plane-wave PAW DFT, with one adsorbate in a periodic slab's cell. A learned potential proposed the poses, r²SCAN+rVV10 relaxed the best, and the other functionals took its lowest structure, which they relaxed again on metals and left as it was elsewhere, so another form may be lower in them. Each value is for the lowest structure found in which the adsorbate stays whole, counted from the clean slab and the free adsorbate, and is negative for binding. A member that reacted in every start, or in effect in its lowest structure, is missing. Reactions weren't searched for and no barrier was calculated, so a member with no remark on a lower product may be only metastable too. Members can also differ in their cell, as each one's coverage shows, and unlike surfaces in their slab's thickness and in how fully they're ended."], "members": [{"member": "AlCl3", "note": "0.9 per nm²; Al bonded to the surface's O at 1.78 Å, with 1 Al–O and 1 Al–F bonds of the slab opened, reaching below the outermost atoms; counted from a metastable form of the clean slab; counted from the monomer, though its vapour can be largely dimers; its class is unchecked against measurements", "r²SCAN+rVV10": -2.58, "rev-vdW-DF2": -2.26, "RPBE-D3": -2.06, "HSE06-D3": -2.56, "ωB97M-V": -2.57}, {"member": "AlMe2Cl", "note": "0.9 per nm²; Al bonded to the surface's F at 1.84 Å, with 1 Al–F bond of the slab opened; counted from a metastable form of the clean slab; counted from the monomer, though its vapour can be largely dimers; its class is unchecked against measurements", "r²SCAN+rVV10": -1.97, "rev-vdW-DF2": -1.78, "RPBE-D3": -1.72, "HSE06-D3": -2.0, "ωB97M-V": -1.96}, {"member": "AlMe3", "note": "0.9 per nm²; Al bonded to the surface's F at 1.81 Å, with 1 Al–C bond much stretched, with 1 Al–O and 1 Al–F bonds of the slab opened; counted from a metastable form of the clean slab; counted from the monomer, though its vapour can be largely dimers; the search also met a lower product of a reaction, at -2.04 eV in r²SCAN+rVV10; its class is unchecked against measurements; its own record has a doubt", "r²SCAN+rVV10": -1.47, "rev-vdW-DF2": -1.33, "RPBE-D3": -1.32, "HSE06-D3": -1.47, "ωB97M-V": -1.44}, {"member": "AlMe2(OiPr)", "note": "0.9 per nm²; O bonded to the surface's Al at 1.82 Å, with 1 Al–O and 1 Al–F bonds of the slab opened; counted from a metastable form of the clean slab; counted from the monomer, though its vapour can be largely dimers; its class is unchecked against measurements", "r²SCAN+rVV10": -2.81, "rev-vdW-DF2": -2.54, "RPBE-D3": -2.49, "HSE06-D3": -2.81, "ωB97M-V": -2.83}, {"member": "AlEt3", "note": "0.9 per nm²; C bonded to the surface's Al at 2.00 Å, with 1 Al–C bond much stretched, with 1 Al–O and 1 Al–F bonds of the slab opened; counted from a metastable form of the clean slab; counted from the monomer, though its vapour can be largely dimers; its class is unchecked against measurements; its own record has a doubt", "r²SCAN+rVV10": -1.69, "rev-vdW-DF2": -1.57, "RPBE-D3": -1.59, "HSE06-D3": -1.75, "ωB97M-V": -1.7}], "agreement": {"margin": 0.05, "all methods": {"on_each_member's_sign": {"agree": 5, "disagree": 0}, "on_each_pair's_order": {"agree": 10, "disagree": 0}}, "rev-vdW-DF2 against r²SCAN+rVV10": {"on_each_member's_sign": {"agree": 5, "disagree": 0}, "on_each_pair's_order": {"agree": 10, "disagree": 0}, "mean_difference": 0.208, "mean_absolute_difference_as_percent_of_the_mean_size": 9.9, "mean_absolute_difference_in_changes_between_members_as_percent_of_their_mean_size": 14.8}, "RPBE-D3 against r²SCAN+rVV10": {"on_each_member's_sign": {"agree": 5, "disagree": 0}, "on_each_pair's_order": {"agree": 10, "disagree": 0}, "mean_difference": 0.268, "mean_absolute_difference_as_percent_of_the_mean_size": 12.7, "mean_absolute_difference_in_changes_between_members_as_percent_of_their_mean_size": 28.3}, "HSE06-D3 against r²SCAN+rVV10": {"on_each_member's_sign": {"agree": 5, "disagree": 0}, "on_each_pair's_order": {"agree": 10, "disagree": 0}, "mean_difference": -0.014, "mean_absolute_difference_as_percent_of_the_mean_size": 1.0, "mean_absolute_difference_in_changes_between_members_as_percent_of_their_mean_size": 5.3}, "ωB97M-V against r²SCAN+rVV10": {"on_each_member's_sign": {"agree": 5, "disagree": 0}, "on_each_pair's_order": {"agree": 10, "disagree": 0}, "mean_difference": 0.004, "mean_absolute_difference_as_percent_of_the_mean_size": 0.8, "mean_absolute_difference_in_changes_between_members_as_percent_of_their_mean_size": 3.4}}}]}